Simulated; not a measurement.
{"formula": "Pb4ZrSb3O13", "space_group": "R3m", "property": "Bader charges", "method": {"name": "r²SCAN, with Bader's analysis of the density", "program": "our DFT code", "known_error": "In our tests on over 100 crystals, our DFT code's and VASP's mean charges of an element differed by 0.01 e in the median, and by about 0.3 e at most, in perchlorates, where our DFT code's match a calculation with all the electrons."}, "notes": ["Sites are numbered by element in the order of the structure's list, and are given only where an element's atoms differ by 0.05 e or more.", "A Bader charge is not an oxidation state: in a salt it's usually smaller, and in an alloy it also counts how the atoms share the space.", "Our own script averages the atoms' charges, and gives any maximum of the density on a bond between two like atoms of a non-metal or metalloid to those atoms.", "Electrons between the atoms, as in an electride, count as an atom's unless the density has a maximum there.", "The values leave out spin–orbit coupling."], "values": {"mean_charges_e": {"Pb": 1.3, "Zr": 2.69, "Sb": 3.03, "O": -1.31}, "charges_of_unlike_sites_e": {"O1": -1.21, "O2": -1.31, "O3": -1.32, "O4": -1.32, "O5": -1.31}, "mean_basin_volumes_Å3": {"Pb": 22.4, "Zr": 10.1, "Sb": 9.2, "O": 13.6}}, "structure": {"cell": {"a": 7.532, "c": 18.566}, "sites": [["Pb", "3a", 0, 0, 0], ["Pb", "9b", 0.1657, 0.8343, 0.8354], ["Zr", "3a", 0, 0, 0.5017], ["Sb", "9b", 0.1665, 0.8335, 0.3353], ["O", "3a", 0, 0, 0.1256], ["O", "9b", 0.1302, 0.8698, 0.6896], ["O", "9b", 0.1333, 0.8667, 0.4393], ["O", "9b", 0.1987, 0.8013, 0.2309], ["O", "9b", 0.2042, 0.7958, 0.9818]], "relaxed_in": "r²SCAN", "starting_structure": "a guess, made by putting other elements into another crystal's structure, and relaxing or resizing it with learned potentials"}, "ground_state": {"method": "r²SCAN", "program": "our DFT code", "energy_above_hull_meV_per_atom": 17, "magnetic_order": "none"}, "notes_on_the_results": {"notes": ["The remaining notes are on the crystal's structure and ground state.", "The ground state's Fermi level lies about 1.3 eV above a gap of about 2.1 eV, with 1 electron between them for every 21 atoms."]}, "run_times": {"this_property": ["Our DFT code, r²SCAN single point with Bader charges (21 atoms, 7×7×7 k-mesh): 29 s on 16 vCPUs (Intel Xeon)."]}}